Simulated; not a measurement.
{"series": "Thermal ALD from Ru(acac)3 and NH3", "what_changes": "the film or its face", "about": "These values are gathered from the members' own records, and the series may have further members that aren't given here. A pair of members is compared in the methods that have both. The methods disagree on it if two put it in opposite orders, each by more than any stated margin, and it's otherwise too close to tell if one is within that margin. Signs are counted likewise. A percentage is null where the mean size is within the margin. Agreement between methods doesn't show that they're right.", "quantities": [{"quantity": "the lowest temperature at which the film grows, limited or not, in K", "methods_and_checks": ["Our own mean-field simulations of thermal ALD on one face of the film, every 25 °C from 50 to 650 °C, with rate constants from plane-wave DFT: rev-vdW-DF2's structures and vibrations, and each functional's single points. Doses are 10 Pa of the precursor for 2 s and 100 Pa of each co-reactant for 10 s. optB88-vdW is close kin to rev-vdW-DF2, and RPBE has no dispersion, which can give a molecule a false barrier to landing. The model has only the film's own surface and buries free carbon only where a quantity says so, so it can miss the decomposition that ends a real window. It assumes that by-products never return, so that an uphill cycle can run, that a dose of Si or B limits itself, and that just one layer of a compound film can react in a cycle, and mixes freely. It also assumes that H and a co-reactant's own species don't crowd the precursor's, though in DFT's layers they do. Many windows rest on that, so a note gives rev-vdW-DF2's value with shared crowding where it differs. Each cycle has its own list of steps, whose choice can change a carbon-bearing precursor's growth hundreds of times, and decide whether there is any. A full layer can jam, since a step's products need their whole size in it, which can give a false lack of growth. Growth can be very sensitive to those sizes: making one residue 7% smaller cut one cycle's a hundredfold, and giving fragments that differ only in H their own sizes, in place of one, moved some onsets by over 200 K, in several functionals alike. Growth counts as the film's where it's near its composition, the precursor doesn't go on depositing with its residues, and no one foreign solid stays favoured, with over one atom a nm² of its foreign elements on the face, through all the doses (in unlimited growth, the precursor's) of the last cycle, or of most of the last ones where they swing. One usually is after some dose, so a real film may be impure. Growth doesn't count as self-limited where a longer dose of the precursor, or of a co-reactant with Al or Zn, was found to raise the deposit steeply, to several layers. All four functionals put every checked deposition from a halide, a carbonyl or RuO4 too far uphill, by about half of its enthalpy's mean size, so a lack of growth, or etching, may be false even where they agree. This model missed our pass mark against published processes (70% of each outcome right, and temperatures within 50 K, better than guessing their median and 75% in order). So did an earlier version, whose cases guided its changes. It ran at its own doses, on flat faces, and is fitted to no case, but wasn't built blind to any. Growth counted, self-limited or not, at any temperature that the paper tried, unless one foreign solid stayed favoured. The figures are rev-vdW-DF2's. Its new cases are too few for a pass. Of 6 processes that grew the metal, it grew it in 3, but all of those are just old cases with one more dose. In 6 that grew an oxide or a nitride, it grew no metal, but nothing else either. For 7 precursors, its temperatures of decomposition were a mean 219 K from the published ones (42% of the absolute temperature; +162 K with its sign), or 120 K (23%; +40 K) if their carbon can become graphite, against 85 K for guessing their median. Many of the published ones are only upper bounds, and one is disputed. On the old cases, which are no test of the changes, it grew the metal in 19 of the 24 that did (RPBE in 4, and rev-vdW-DF2 in 2 if every adsorbate crowds every other), and wrongly in 3 of the 11 that didn't. It was off by 78 K (16%; +58 K) in 18 lowest reported temperatures of growth, against 47 K for guessing, and by 267 K (50%; +255 K) in 8 of decomposition, or 126 K (24%; +37 K) with graphite, against 86 K. Temperatures outside 50 to 650 °C count as those ends, and without graphite 9 of the 15 precursors didn't decompose below 650 °C. Most of the processes that grew the metal burn the ligands of Ru, Rh or Ir, and none confirms the model's growth from a chloride, or of a silicide or an aluminide. The model also missed our pass mark on published processes for Co, Cu, Ni, Pt, W and four nitrides, with no silicide or aluminide among them. They were listed beforehand, but the model was then changed after runs on closely related cycles, and a few weren't calculated. In rev-vdW-DF2 it grew the metal in 13 of 15 that did (7 if every adsorbate crowds every other, and 4 in RPBE), though two of those were only a Cu precursor's own decomposition. The count stayed at 13 until more of nitrogen's steps were added, which made it 14, but that came after these results had been seen, so the gain is no test. It grew the metal in just 2 of 12 more that had been set aside as poorer tests. It grew a conducting nitride in 2 of 10 that did, and only from 450 °C. Of 28 that gave an oxide, another nitride or nothing, it wrongly grew the conductor in 11 (4 with that crowding), and nothing in 14. With O₂ or O₃ as the only co-reactant, all 12 processes of Co, Cu, Ni and W really gave oxides, but it gave the metal in 7. It was off by a mean 122 K (23% of the absolute temperature; +89 K with its sign) in 11 lowest reported temperatures of growth, most of all on the nitrides, against 79 K for guessing their median. In 11 temperatures of decomposition, many only bounds and none on Cu or Ni, it was off by 264 K (51%; +264 K), or 135 K (26%; +84 K) with graphite, against 66 K. Those figures count as 650 °C the 2 that didn't grow below that, and the 7 that didn't decompose (1 with graphite)."], "members": [{"member": "Ru(0001)", "note": "None up to 923 K in RPBE. With shared crowding, 773 K. The cycles already deposit from 598 K in rev-vdW-DF2 (solid C), 623 K in r²SCAN+rVV10 (solid C) and 598 K in optB88-vdW (solid C), and only the favouring of that solid keeps this from counting. How much of it would form wasn't calculated. At 400 °C rev-vdW-DF2 favours solid C after Ru(acac)3, by 0.80 eV an atom. The model keeps such atoms on top, for another dose to remove, so a real film may be less pure, or that solid. The precursor's carbon has no sink in the model's main runs, so any that stays shuts the face, and limits the growth by assumption. A lack of deposition by the precursor alone, or a window's upper end, is therefore no sign that it's stable. In the other limit, if its carbon can also become graphite with no barrier, which may be too easy, the precursor alone first goes on depositing at 175 °C in rev-vdW-DF2. Only bare C atoms and chains become graphite, so any other fragments can jam the face, and delay that by over 100 K. At 325 °C in rev-vdW-DF2; 300 °C in optB88-vdW the cycles don't settle, but swing, and their mean is given. Such swings need the model's uniform layer, and may not be real.", "rev-vdW-DF2": 648.0, "r²SCAN+rVV10": 698.0, "optB88-vdW": 648.0}, {"member": "Ru(10-11)", "note": "None up to 923 K in RPBE. With shared crowding, 723 K. The cycles already deposit from 573 K in rev-vdW-DF2 (solid C), 598 K in r²SCAN+rVV10 (solid C) and 623 K in optB88-vdW (solid C), and only the favouring of that solid keeps this from counting. How much of it would form wasn't calculated. At 375 °C rev-vdW-DF2 favours solid C after Ru(acac)3, by 0.62 eV an atom. The model keeps such atoms on top, for another dose to remove, so a real film may be less pure, or that solid. As the precursor lands, a ligand already lets go of much of its hold on the metal, so its binding includes that, and its first barriers aren't those of the whole molecule. Whether a search finds such a form is partly chance, and can make similar precursors' binding differ by over 2 eV. The precursor's carbon has no sink in the model's main runs, so any that stays shuts the face, and limits the growth by assumption. A lack of deposition by the precursor alone, or a window's upper end, is therefore no sign that it's stable. In the other limit, if its carbon can also become graphite with no barrier, which may be too easy, the precursor alone first goes on depositing at 175 °C in rev-vdW-DF2. Only bare C atoms and chains become graphite, so any other fragments can jam the face, and delay that by over 100 K.", "rev-vdW-DF2": 623.0, "r²SCAN+rVV10": 673.0, "optB88-vdW": 673.0}, {"member": "Ru(10-15)", "note": "With shared crowding, 873 K. The cycles already deposit from 723 K in rev-vdW-DF2 (solid C) and 698 K in optB88-vdW (solid C), and only the favouring of that solid keeps this from counting. How much of it would form wasn't calculated. In the model all sites are alike, and each fragment and top has the best place that was found, so on this face every site can act as the step's edge, and the terraces have no paths of their own. As the precursor lands, a ligand already lets go of much of its hold on the metal, so its binding includes that, and its first barriers aren't those of the whole molecule. Whether a search finds such a form is partly chance, and can make similar precursors' binding differ by over 2 eV. The precursor's carbon has no sink in the model's main runs, so any that stays shuts the face, and limits the growth by assumption. A lack of deposition by the precursor alone, or a window's upper end, is therefore no sign that it's stable. In the other limit, if its carbon can also become graphite with no barrier, which may be too easy, the precursor alone first goes on depositing at 250 °C in rev-vdW-DF2. Only bare C atoms and chains become graphite, so any other fragments can jam the face, and delay that by over 100 K.", "rev-vdW-DF2": 748.0, "r²SCAN+rVV10": 748.0, "optB88-vdW": 723.0, "RPBE": 698.0}], "agreement": {"margin": 25.0, "all methods but RPBE": {"on_each_member's_sign": {"agree": 3, "disagree": 0}, "on_each_pair's_order": {"agree": 2, "disagree": 0, "too_close_to_tell": 1}}, "all methods": {"on_each_member's_sign": {"agree": 3, "disagree": 0}, "on_each_pair's_order": {"agree": 2, "disagree": 0, "too_close_to_tell": 1}}, "r²SCAN+rVV10 against rev-vdW-DF2": {"on_each_member's_sign": {"agree": 3, "disagree": 0}, "on_each_pair's_order": {"agree": 2, "disagree": 0, "too_close_to_tell": 1}, "mean_difference": 33.3, "mean_absolute_difference_as_percent_of_the_mean_size": 5.0, "mean_absolute_difference_in_changes_between_members_as_percent_of_their_mean_size": 40.0}, "optB88-vdW against rev-vdW-DF2": {"on_each_member's_sign": {"agree": 3, "disagree": 0}, "on_each_pair's_order": {"agree": 2, "disagree": 0, "too_close_to_tell": 1}, "mean_difference": 8.33, "mean_absolute_difference_as_percent_of_the_mean_size": 3.7, "mean_absolute_difference_in_changes_between_members_as_percent_of_their_mean_size": 60.0}}}, {"quantity": "the lowest temperature at which one dose of the precursor by itself leaves a C atom a nm² in broken ligands, in K", "methods_and_checks": ["Our own mean-field simulations of thermal ALD on one face of the film, every 25 °C from 50 to 650 °C, with rate constants from plane-wave DFT: rev-vdW-DF2's structures and vibrations, and each functional's single points. Doses are 10 Pa of the precursor for 2 s and 100 Pa of each co-reactant for 10 s. optB88-vdW is close kin to rev-vdW-DF2, and RPBE has no dispersion, which can give a molecule a false barrier to landing. The model has only the film's own surface and buries free carbon only where a quantity says so, so it can miss the decomposition that ends a real window. It assumes that by-products never return, so that an uphill cycle can run, that a dose of Si or B limits itself, and that just one layer of a compound film can react in a cycle, and mixes freely. It also assumes that H and a co-reactant's own species don't crowd the precursor's, though in DFT's layers they do. Many windows rest on that, so a note gives rev-vdW-DF2's value with shared crowding where it differs. Each cycle has its own list of steps, whose choice can change a carbon-bearing precursor's growth hundreds of times, and decide whether there is any. A full layer can jam, since a step's products need their whole size in it, which can give a false lack of growth. Growth can be very sensitive to those sizes: making one residue 7% smaller cut one cycle's a hundredfold, and giving fragments that differ only in H their own sizes, in place of one, moved some onsets by over 200 K, in several functionals alike. Growth counts as the film's where it's near its composition, the precursor doesn't go on depositing with its residues, and no one foreign solid stays favoured, with over one atom a nm² of its foreign elements on the face, through all the doses (in unlimited growth, the precursor's) of the last cycle, or of most of the last ones where they swing. One usually is after some dose, so a real film may be impure. Growth doesn't count as self-limited where a longer dose of the precursor, or of a co-reactant with Al or Zn, was found to raise the deposit steeply, to several layers. All four functionals put every checked deposition from a halide, a carbonyl or RuO4 too far uphill, by about half of its enthalpy's mean size, so a lack of growth, or etching, may be false even where they agree. This model missed our pass mark against published processes (70% of each outcome right, and temperatures within 50 K, better than guessing their median and 75% in order). So did an earlier version, whose cases guided its changes. It ran at its own doses, on flat faces, and is fitted to no case, but wasn't built blind to any. Growth counted, self-limited or not, at any temperature that the paper tried, unless one foreign solid stayed favoured. The figures are rev-vdW-DF2's. Its new cases are too few for a pass. Of 6 processes that grew the metal, it grew it in 3, but all of those are just old cases with one more dose. In 6 that grew an oxide or a nitride, it grew no metal, but nothing else either. For 7 precursors, its temperatures of decomposition were a mean 219 K from the published ones (42% of the absolute temperature; +162 K with its sign), or 120 K (23%; +40 K) if their carbon can become graphite, against 85 K for guessing their median. Many of the published ones are only upper bounds, and one is disputed. On the old cases, which are no test of the changes, it grew the metal in 19 of the 24 that did (RPBE in 4, and rev-vdW-DF2 in 2 if every adsorbate crowds every other), and wrongly in 3 of the 11 that didn't. It was off by 78 K (16%; +58 K) in 18 lowest reported temperatures of growth, against 47 K for guessing, and by 267 K (50%; +255 K) in 8 of decomposition, or 126 K (24%; +37 K) with graphite, against 86 K. Temperatures outside 50 to 650 °C count as those ends, and without graphite 9 of the 15 precursors didn't decompose below 650 °C. Most of the processes that grew the metal burn the ligands of Ru, Rh or Ir, and none confirms the model's growth from a chloride, or of a silicide or an aluminide. The model also missed our pass mark on published processes for Co, Cu, Ni, Pt, W and four nitrides, with no silicide or aluminide among them. They were listed beforehand, but the model was then changed after runs on closely related cycles, and a few weren't calculated. In rev-vdW-DF2 it grew the metal in 13 of 15 that did (7 if every adsorbate crowds every other, and 4 in RPBE), though two of those were only a Cu precursor's own decomposition. The count stayed at 13 until more of nitrogen's steps were added, which made it 14, but that came after these results had been seen, so the gain is no test. It grew the metal in just 2 of 12 more that had been set aside as poorer tests. It grew a conducting nitride in 2 of 10 that did, and only from 450 °C. Of 28 that gave an oxide, another nitride or nothing, it wrongly grew the conductor in 11 (4 with that crowding), and nothing in 14. With O₂ or O₃ as the only co-reactant, all 12 processes of Co, Cu, Ni and W really gave oxides, but it gave the metal in 7. It was off by a mean 122 K (23% of the absolute temperature; +89 K with its sign) in 11 lowest reported temperatures of growth, most of all on the nitrides, against 79 K for guessing their median. In 11 temperatures of decomposition, many only bounds and none on Cu or Ni, it was off by 264 K (51%; +264 K), or 135 K (26%; +84 K) with graphite, against 66 K. Those figures count as 650 °C the 2 that didn't grow below that, and the 7 that didn't decompose (1 with graphite)."], "members": [{"member": "Ru(0001)", "note": "None up to 923 K in RPBE. Perhaps lower in rev-vdW-DF2, r²SCAN+rVV10 and optB88-vdW. The precursor's carbon has no sink in the model's main runs, so any that stays shuts the face, and limits the growth by assumption. A lack of deposition by the precursor alone, or a window's upper end, is therefore no sign that it's stable. In the other limit, if its carbon can also become graphite with no barrier, which may be too easy, the precursor alone first goes on depositing at 175 °C in rev-vdW-DF2. Only bare C atoms and chains become graphite, so any other fragments can jam the face, and delay that by over 100 K.", "rev-vdW-DF2": 323.0, "r²SCAN+rVV10": 323.0, "optB88-vdW": 323.0}, {"member": "Ru(10-11)", "note": "Perhaps lower in rev-vdW-DF2, r²SCAN+rVV10, optB88-vdW and RPBE. As the precursor lands, a ligand already lets go of much of its hold on the metal, so its binding includes that, and its first barriers aren't those of the whole molecule. Whether a search finds such a form is partly chance, and can make similar precursors' binding differ by over 2 eV. The precursor's carbon has no sink in the model's main runs, so any that stays shuts the face, and limits the growth by assumption. A lack of deposition by the precursor alone, or a window's upper end, is therefore no sign that it's stable. In the other limit, if its carbon can also become graphite with no barrier, which may be too easy, the precursor alone first goes on depositing at 175 °C in rev-vdW-DF2. Only bare C atoms and chains become graphite, so any other fragments can jam the face, and delay that by over 100 K.", "rev-vdW-DF2": 323.0, "r²SCAN+rVV10": 323.0, "optB88-vdW": 323.0, "RPBE": 323.0}, {"member": "Ru(10-15)", "note": "Perhaps lower in rev-vdW-DF2, r²SCAN+rVV10, optB88-vdW and RPBE. In the model all sites are alike, and each fragment and top has the best place that was found, so on this face every site can act as the step's edge, and the terraces have no paths of their own. As the precursor lands, a ligand already lets go of much of its hold on the metal, so its binding includes that, and its first barriers aren't those of the whole molecule. Whether a search finds such a form is partly chance, and can make similar precursors' binding differ by over 2 eV. The precursor's carbon has no sink in the model's main runs, so any that stays shuts the face, and limits the growth by assumption. A lack of deposition by the precursor alone, or a window's upper end, is therefore no sign that it's stable. In the other limit, if its carbon can also become graphite with no barrier, which may be too easy, the precursor alone first goes on depositing at 250 °C in rev-vdW-DF2. Only bare C atoms and chains become graphite, so any other fragments can jam the face, and delay that by over 100 K.", "rev-vdW-DF2": 323.0, "r²SCAN+rVV10": 323.0, "optB88-vdW": 323.0, "RPBE": 323.0}], "agreement": {"margin": 25.0, "all methods but RPBE": {"on_each_member's_sign": {"agree": 3, "disagree": 0}, "on_each_pair's_order": {"agree": 0, "disagree": 0, "too_close_to_tell": 3}}, "all methods": {"on_each_member's_sign": {"agree": 3, "disagree": 0}, "on_each_pair's_order": {"agree": 0, "disagree": 0, "too_close_to_tell": 3}}, "r²SCAN+rVV10 against rev-vdW-DF2": {"on_each_member's_sign": {"agree": 3, "disagree": 0}, "on_each_pair's_order": {"agree": 0, "disagree": 0, "too_close_to_tell": 3}, "mean_difference": 0.0, "mean_absolute_difference_as_percent_of_the_mean_size": 0.0, "mean_absolute_difference_in_changes_between_members_as_percent_of_their_mean_size": null}, "optB88-vdW against rev-vdW-DF2": {"on_each_member's_sign": {"agree": 3, "disagree": 0}, "on_each_pair's_order": {"agree": 0, "disagree": 0, "too_close_to_tell": 3}, "mean_difference": 0.0, "mean_absolute_difference_as_percent_of_the_mean_size": 0.0, "mean_absolute_difference_in_changes_between_members_as_percent_of_their_mean_size": null}, "RPBE against rev-vdW-DF2": {"on_each_member's_sign": {"agree": 2, "disagree": 0}, "on_each_pair's_order": {"agree": 0, "disagree": 0, "too_close_to_tell": 1}, "mean_difference": 0.0, "mean_absolute_difference_as_percent_of_the_mean_size": 0.0, "mean_absolute_difference_in_changes_between_members_as_percent_of_their_mean_size": null}}}, {"quantity": "the lowest temperature at which the precursor by itself goes on depositing if its carbon can also become graphite with no barrier, in K", "methods_and_checks": ["Our own mean-field simulations of thermal ALD on one face of the film, every 25 °C from 50 to 650 °C, with rate constants from plane-wave DFT: rev-vdW-DF2's structures and vibrations, and each functional's single points. Doses are 10 Pa of the precursor for 2 s and 100 Pa of each co-reactant for 10 s. optB88-vdW is close kin to rev-vdW-DF2, and RPBE has no dispersion, which can give a molecule a false barrier to landing. The model has only the film's own surface and buries free carbon only where a quantity says so, so it can miss the decomposition that ends a real window. It assumes that by-products never return, so that an uphill cycle can run, that a dose of Si or B limits itself, and that just one layer of a compound film can react in a cycle, and mixes freely. It also assumes that H and a co-reactant's own species don't crowd the precursor's, though in DFT's layers they do. Many windows rest on that, so a note gives rev-vdW-DF2's value with shared crowding where it differs. Each cycle has its own list of steps, whose choice can change a carbon-bearing precursor's growth hundreds of times, and decide whether there is any. A full layer can jam, since a step's products need their whole size in it, which can give a false lack of growth. Growth can be very sensitive to those sizes: making one residue 7% smaller cut one cycle's a hundredfold, and giving fragments that differ only in H their own sizes, in place of one, moved some onsets by over 200 K, in several functionals alike. Growth counts as the film's where it's near its composition, the precursor doesn't go on depositing with its residues, and no one foreign solid stays favoured, with over one atom a nm² of its foreign elements on the face, through all the doses (in unlimited growth, the precursor's) of the last cycle, or of most of the last ones where they swing. One usually is after some dose, so a real film may be impure. Growth doesn't count as self-limited where a longer dose of the precursor, or of a co-reactant with Al or Zn, was found to raise the deposit steeply, to several layers. All four functionals put every checked deposition from a halide, a carbonyl or RuO4 too far uphill, by about half of its enthalpy's mean size, so a lack of growth, or etching, may be false even where they agree. This model missed our pass mark against published processes (70% of each outcome right, and temperatures within 50 K, better than guessing their median and 75% in order). So did an earlier version, whose cases guided its changes. It ran at its own doses, on flat faces, and is fitted to no case, but wasn't built blind to any. Growth counted, self-limited or not, at any temperature that the paper tried, unless one foreign solid stayed favoured. The figures are rev-vdW-DF2's. Its new cases are too few for a pass. Of 6 processes that grew the metal, it grew it in 3, but all of those are just old cases with one more dose. In 6 that grew an oxide or a nitride, it grew no metal, but nothing else either. For 7 precursors, its temperatures of decomposition were a mean 219 K from the published ones (42% of the absolute temperature; +162 K with its sign), or 120 K (23%; +40 K) if their carbon can become graphite, against 85 K for guessing their median. Many of the published ones are only upper bounds, and one is disputed. On the old cases, which are no test of the changes, it grew the metal in 19 of the 24 that did (RPBE in 4, and rev-vdW-DF2 in 2 if every adsorbate crowds every other), and wrongly in 3 of the 11 that didn't. It was off by 78 K (16%; +58 K) in 18 lowest reported temperatures of growth, against 47 K for guessing, and by 267 K (50%; +255 K) in 8 of decomposition, or 126 K (24%; +37 K) with graphite, against 86 K. Temperatures outside 50 to 650 °C count as those ends, and without graphite 9 of the 15 precursors didn't decompose below 650 °C. Most of the processes that grew the metal burn the ligands of Ru, Rh or Ir, and none confirms the model's growth from a chloride, or of a silicide or an aluminide. The model also missed our pass mark on published processes for Co, Cu, Ni, Pt, W and four nitrides, with no silicide or aluminide among them. They were listed beforehand, but the model was then changed after runs on closely related cycles, and a few weren't calculated. In rev-vdW-DF2 it grew the metal in 13 of 15 that did (7 if every adsorbate crowds every other, and 4 in RPBE), though two of those were only a Cu precursor's own decomposition. The count stayed at 13 until more of nitrogen's steps were added, which made it 14, but that came after these results had been seen, so the gain is no test. It grew the metal in just 2 of 12 more that had been set aside as poorer tests. It grew a conducting nitride in 2 of 10 that did, and only from 450 °C. Of 28 that gave an oxide, another nitride or nothing, it wrongly grew the conductor in 11 (4 with that crowding), and nothing in 14. With O₂ or O₃ as the only co-reactant, all 12 processes of Co, Cu, Ni and W really gave oxides, but it gave the metal in 7. It was off by a mean 122 K (23% of the absolute temperature; +89 K with its sign) in 11 lowest reported temperatures of growth, most of all on the nitrides, against 79 K for guessing their median. In 11 temperatures of decomposition, many only bounds and none on Cu or Ni, it was off by 264 K (51%; +264 K), or 135 K (26%; +84 K) with graphite, against 66 K. Those figures count as 650 °C the 2 that didn't grow below that, and the 7 that didn't decompose (1 with graphite)."], "members": [{"member": "Ru(0001)", "note": "No temperature can be given in RPBE. The precursor's carbon has no sink in the model's main runs, so any that stays shuts the face, and limits the growth by assumption. A lack of deposition by the precursor alone, or a window's upper end, is therefore no sign that it's stable. In the other limit, if its carbon can also become graphite with no barrier, which may be too easy, the precursor alone first goes on depositing at 175 °C in rev-vdW-DF2. Only bare C atoms and chains become graphite, so any other fragments can jam the face, and delay that by over 100 K.", "rev-vdW-DF2": 448.0, "r²SCAN+rVV10": 498.0, "optB88-vdW": 448.0}, {"member": "Ru(10-11)", "note": "No temperature can be given in RPBE. As the precursor lands, a ligand already lets go of much of its hold on the metal, so its binding includes that, and its first barriers aren't those of the whole molecule. Whether a search finds such a form is partly chance, and can make similar precursors' binding differ by over 2 eV. The precursor's carbon has no sink in the model's main runs, so any that stays shuts the face, and limits the growth by assumption. A lack of deposition by the precursor alone, or a window's upper end, is therefore no sign that it's stable. In the other limit, if its carbon can also become graphite with no barrier, which may be too easy, the precursor alone first goes on depositing at 175 °C in rev-vdW-DF2. Only bare C atoms and chains become graphite, so any other fragments can jam the face, and delay that by over 100 K.", "rev-vdW-DF2": 448.0, "r²SCAN+rVV10": 473.0, "optB88-vdW": 448.0}, {"member": "Ru(10-15)", "note": "No temperature can be given in RPBE. With shared crowding, 548 K. In the model all sites are alike, and each fragment and top has the best place that was found, so on this face every site can act as the step's edge, and the terraces have no paths of their own. As the precursor lands, a ligand already lets go of much of its hold on the metal, so its binding includes that, and its first barriers aren't those of the whole molecule. Whether a search finds such a form is partly chance, and can make similar precursors' binding differ by over 2 eV. The precursor's carbon has no sink in the model's main runs, so any that stays shuts the face, and limits the growth by assumption. A lack of deposition by the precursor alone, or a window's upper end, is therefore no sign that it's stable. In the other limit, if its carbon can also become graphite with no barrier, which may be too easy, the precursor alone first goes on depositing at 250 °C in rev-vdW-DF2. Only bare C atoms and chains become graphite, so any other fragments can jam the face, and delay that by over 100 K.", "rev-vdW-DF2": 523.0, "r²SCAN+rVV10": 548.0, "optB88-vdW": 523.0}], "agreement": {"margin": 25.0, "all methods": {"on_each_member's_sign": {"agree": 3, "disagree": 0}, "on_each_pair's_order": {"agree": 2, "disagree": 0, "too_close_to_tell": 1}}, "r²SCAN+rVV10 against rev-vdW-DF2": {"on_each_member's_sign": {"agree": 3, "disagree": 0}, "on_each_pair's_order": {"agree": 2, "disagree": 0, "too_close_to_tell": 1}, "mean_difference": 33.3, "mean_absolute_difference_as_percent_of_the_mean_size": 7.0, "mean_absolute_difference_in_changes_between_members_as_percent_of_their_mean_size": 33.3}, "optB88-vdW against rev-vdW-DF2": {"on_each_member's_sign": {"agree": 3, "disagree": 0}, "on_each_pair's_order": {"agree": 2, "disagree": 0, "too_close_to_tell": 1}, "mean_difference": 0.0, "mean_absolute_difference_as_percent_of_the_mean_size": 0.0, "mean_absolute_difference_in_changes_between_members_as_percent_of_their_mean_size": 0.0}}}, {"quantity": "the width of the film's window of self-limited growth up to 400 °C, in K (25 for each temperature in it)", "methods_and_checks": ["Our own mean-field simulations of thermal ALD on one face of the film, every 25 °C from 50 to 650 °C, with rate constants from plane-wave DFT: rev-vdW-DF2's structures and vibrations, and each functional's single points. Doses are 10 Pa of the precursor for 2 s and 100 Pa of each co-reactant for 10 s. optB88-vdW is close kin to rev-vdW-DF2, and RPBE has no dispersion, which can give a molecule a false barrier to landing. The model has only the film's own surface and buries free carbon only where a quantity says so, so it can miss the decomposition that ends a real window. It assumes that by-products never return, so that an uphill cycle can run, that a dose of Si or B limits itself, and that just one layer of a compound film can react in a cycle, and mixes freely. It also assumes that H and a co-reactant's own species don't crowd the precursor's, though in DFT's layers they do. Many windows rest on that, so a note gives rev-vdW-DF2's value with shared crowding where it differs. Each cycle has its own list of steps, whose choice can change a carbon-bearing precursor's growth hundreds of times, and decide whether there is any. A full layer can jam, since a step's products need their whole size in it, which can give a false lack of growth. Growth can be very sensitive to those sizes: making one residue 7% smaller cut one cycle's a hundredfold, and giving fragments that differ only in H their own sizes, in place of one, moved some onsets by over 200 K, in several functionals alike. Growth counts as the film's where it's near its composition, the precursor doesn't go on depositing with its residues, and no one foreign solid stays favoured, with over one atom a nm² of its foreign elements on the face, through all the doses (in unlimited growth, the precursor's) of the last cycle, or of most of the last ones where they swing. One usually is after some dose, so a real film may be impure. Growth doesn't count as self-limited where a longer dose of the precursor, or of a co-reactant with Al or Zn, was found to raise the deposit steeply, to several layers. All four functionals put every checked deposition from a halide, a carbonyl or RuO4 too far uphill, by about half of its enthalpy's mean size, so a lack of growth, or etching, may be false even where they agree. This model missed our pass mark against published processes (70% of each outcome right, and temperatures within 50 K, better than guessing their median and 75% in order). So did an earlier version, whose cases guided its changes. It ran at its own doses, on flat faces, and is fitted to no case, but wasn't built blind to any. Growth counted, self-limited or not, at any temperature that the paper tried, unless one foreign solid stayed favoured. The figures are rev-vdW-DF2's. Its new cases are too few for a pass. Of 6 processes that grew the metal, it grew it in 3, but all of those are just old cases with one more dose. In 6 that grew an oxide or a nitride, it grew no metal, but nothing else either. For 7 precursors, its temperatures of decomposition were a mean 219 K from the published ones (42% of the absolute temperature; +162 K with its sign), or 120 K (23%; +40 K) if their carbon can become graphite, against 85 K for guessing their median. Many of the published ones are only upper bounds, and one is disputed. On the old cases, which are no test of the changes, it grew the metal in 19 of the 24 that did (RPBE in 4, and rev-vdW-DF2 in 2 if every adsorbate crowds every other), and wrongly in 3 of the 11 that didn't. It was off by 78 K (16%; +58 K) in 18 lowest reported temperatures of growth, against 47 K for guessing, and by 267 K (50%; +255 K) in 8 of decomposition, or 126 K (24%; +37 K) with graphite, against 86 K. Temperatures outside 50 to 650 °C count as those ends, and without graphite 9 of the 15 precursors didn't decompose below 650 °C. Most of the processes that grew the metal burn the ligands of Ru, Rh or Ir, and none confirms the model's growth from a chloride, or of a silicide or an aluminide. The model also missed our pass mark on published processes for Co, Cu, Ni, Pt, W and four nitrides, with no silicide or aluminide among them. They were listed beforehand, but the model was then changed after runs on closely related cycles, and a few weren't calculated. In rev-vdW-DF2 it grew the metal in 13 of 15 that did (7 if every adsorbate crowds every other, and 4 in RPBE), though two of those were only a Cu precursor's own decomposition. The count stayed at 13 until more of nitrogen's steps were added, which made it 14, but that came after these results had been seen, so the gain is no test. It grew the metal in just 2 of 12 more that had been set aside as poorer tests. It grew a conducting nitride in 2 of 10 that did, and only from 450 °C. Of 28 that gave an oxide, another nitride or nothing, it wrongly grew the conductor in 11 (4 with that crowding), and nothing in 14. With O₂ or O₃ as the only co-reactant, all 12 processes of Co, Cu, Ni and W really gave oxides, but it gave the metal in 7. It was off by a mean 122 K (23% of the absolute temperature; +89 K with its sign) in 11 lowest reported temperatures of growth, most of all on the nitrides, against 79 K for guessing their median. In 11 temperatures of decomposition, many only bounds and none on Cu or Ni, it was off by 264 K (51%; +264 K), or 135 K (26%; +84 K) with graphite, against 66 K. Those figures count as 650 °C the 2 that didn't grow below that, and the 7 that didn't decompose (1 with graphite)."], "members": [{"member": "Ru(0001)", "note": "With shared crowding, 0 K. The precursor's own deposition leaves 0 K of rev-vdW-DF2's window if its carbon can also become graphite with no barrier. At 400 °C rev-vdW-DF2 favours solid C after Ru(acac)3, by 0.80 eV an atom. The model keeps such atoms on top, for another dose to remove, so a real film may be less pure, or that solid. The precursor's carbon has no sink in the model's main runs, so any that stays shuts the face, and limits the growth by assumption. A lack of deposition by the precursor alone, or a window's upper end, is therefore no sign that it's stable. In the other limit, if its carbon can also become graphite with no barrier, which may be too easy, the precursor alone first goes on depositing at 175 °C in rev-vdW-DF2. Only bare C atoms and chains become graphite, so any other fragments can jam the face, and delay that by over 100 K. At 325 °C in rev-vdW-DF2; 300 °C in optB88-vdW the cycles don't settle, but swing, and their mean is given. Such swings need the model's uniform layer, and may not be real.", "rev-vdW-DF2": 50.0, "r²SCAN+rVV10": 0.0, "optB88-vdW": 50.0, "RPBE": 0.0}, {"member": "Ru(10-11)", "note": "With shared crowding, 0 K. The precursor's own deposition leaves 0 K of rev-vdW-DF2's window if its carbon can also become graphite with no barrier. At 375 °C rev-vdW-DF2 favours solid C after Ru(acac)3, by 0.62 eV an atom. The model keeps such atoms on top, for another dose to remove, so a real film may be less pure, or that solid. As the precursor lands, a ligand already lets go of much of its hold on the metal, so its binding includes that, and its first barriers aren't those of the whole molecule. Whether a search finds such a form is partly chance, and can make similar precursors' binding differ by over 2 eV. The precursor's carbon has no sink in the model's main runs, so any that stays shuts the face, and limits the growth by assumption. A lack of deposition by the precursor alone, or a window's upper end, is therefore no sign that it's stable. In the other limit, if its carbon can also become graphite with no barrier, which may be too easy, the precursor alone first goes on depositing at 175 °C in rev-vdW-DF2. Only bare C atoms and chains become graphite, so any other fragments can jam the face, and delay that by over 100 K.", "rev-vdW-DF2": 75.0, "r²SCAN+rVV10": 25.0, "optB88-vdW": 25.0, "RPBE": 0.0}, {"member": "Ru(10-15)", "note": "In the model all sites are alike, and each fragment and top has the best place that was found, so on this face every site can act as the step's edge, and the terraces have no paths of their own. As the precursor lands, a ligand already lets go of much of its hold on the metal, so its binding includes that, and its first barriers aren't those of the whole molecule. Whether a search finds such a form is partly chance, and can make similar precursors' binding differ by over 2 eV. The precursor's carbon has no sink in the model's main runs, so any that stays shuts the face, and limits the growth by assumption. A lack of deposition by the precursor alone, or a window's upper end, is therefore no sign that it's stable. In the other limit, if its carbon can also become graphite with no barrier, which may be too easy, the precursor alone first goes on depositing at 250 °C in rev-vdW-DF2. Only bare C atoms and chains become graphite, so any other fragments can jam the face, and delay that by over 100 K.", "rev-vdW-DF2": 0.0, "r²SCAN+rVV10": 0.0, "optB88-vdW": 0.0, "RPBE": 0.0}], "agreement": {"margin": 25.0, "all methods but RPBE": {"on_each_member's_sign": {"agree": 0, "disagree": 0, "too_close_to_tell": 3}, "on_each_pair's_order": {"agree": 0, "disagree": 0, "too_close_to_tell": 3}}, "all methods": {"on_each_member's_sign": {"agree": 0, "disagree": 0, "too_close_to_tell": 3}, "on_each_pair's_order": {"agree": 0, "disagree": 0, "too_close_to_tell": 3}}, "r²SCAN+rVV10 against rev-vdW-DF2": {"on_each_member's_sign": {"agree": 0, "disagree": 0, "too_close_to_tell": 3}, "on_each_pair's_order": {"agree": 0, "disagree": 0, "too_close_to_tell": 3}, "mean_difference": -33.3, "mean_absolute_difference_as_percent_of_the_mean_size": 80.0, "mean_absolute_difference_in_changes_between_members_as_percent_of_their_mean_size": 66.7}, "optB88-vdW against rev-vdW-DF2": {"on_each_member's_sign": {"agree": 1, "disagree": 0, "too_close_to_tell": 2}, "on_each_pair's_order": {"agree": 1, "disagree": 0, "too_close_to_tell": 2}, "mean_difference": -16.7, "mean_absolute_difference_as_percent_of_the_mean_size": 40.0, "mean_absolute_difference_in_changes_between_members_as_percent_of_their_mean_size": 66.7}, "RPBE against rev-vdW-DF2": {"on_each_member's_sign": {"agree": 0, "disagree": 0, "too_close_to_tell": 3}, "on_each_pair's_order": {"agree": 0, "disagree": 0, "too_close_to_tell": 3}, "mean_difference": -41.7, "mean_absolute_difference_as_percent_of_the_mean_size": 100.0, "mean_absolute_difference_in_changes_between_members_as_percent_of_their_mean_size": 100.0}}}]}